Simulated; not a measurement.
{"property": "how strain changes a point defect's energies", "host": "3C-SiC", "formula": "SiC", "defect": "Fe on a site of Si", "symbol": "Fe_Si", "method": "Plane-wave PAW DFT, in a supercell of 256 sites with one k-point away from Γ, Gaussian smearing of 0.01 eV and no symmetry, at 0 K and without vibrations, dispersion or spin–orbit coupling. Each charge starts from its own lowest site, structure and spin, which a search of many sites, rebonded shapes and random moves had found in r²SCAN and HSE06, without strain. Other low shapes or spins were tried again here, and any that came lower was taken. HSE06 relaxed the atoms to 0.005 eV/Å without strain, and to 0.01 at each strain of the series. DD-r²SCAN and r²SCAN each moved the atoms again, without strain. Each method has its own lattice and elastic constants, and its cutoff's middle is 390 eV in HSE06, 570 eV in DD-r²SCAN and 570 eV in r²SCAN. DD-r²SCAN is a dielectric-dependent global hybrid on r²SCAN, whose 15.3% of exact exchange is the inverse of r²SCAN's optical permittivity. G₀W₀ gives only the slope of the host's gap, on r²SCAN's orbitals and lattice and among 6×6×6 k-points. Each relaxed cell was searched for lower electronic states, with an open shell's net spin held. A strained one starts from the unstrained structure and magnetic order, so another form may come lower under strain. Dipoles come from the stress less the perfect supercell's, averaged over the defect's own symmetry. Charged formation energies have Kumagai and Oba's correction, with r²SCAN's static permittivity and its slope in the strain. Their dipoles take the band edge's own slope, in place of the program's estimated offset.", "known_error": "Against measurements, and as a share of their mean size, HSE06 missed the volumes of 12 dopants in Si, Ge, GaAs and diamond by 20% on average, the pressure shifts of 16 levels in Si, Ge, GaAs and InP by 19%, and the traceless dipoles of 6 defects in Si and diamond by 26%, with every clear sign right. Most of those levels' shifts are largely the band's own. No other host was checked, and so no oxide or nitride.", "definitions": "Strain and stress are positive in tension. The conventional cell's a lies along x and its b in the plane of x and y, and tensors are listed as xx, yy, zz, yz, xz and xy. The elastic dipole is minus the formation energy's slope in the strain, with the atoms' chemical potentials fixed. The relaxation volume is that energy's slope in the pressure, where 1 Å³ is 6.24 meV/GPa. It's the crystal's change of volume at a fixed number of sites. An atom's listed neighbours are only its nearest, and may leave out bonds that are over about a tenth longer. A charged defect's values depend on where its electrons go, and have the Fermi level tied to the valence band's top unless they name the conduction band. Where a strain splits either edge, dipoles and slopes take its mean, while the series takes the highest valence state and the lowest conduction one. Under biaxial strain the crystal is a film on the named plane with a free face, and under uniaxial stress a bar along the named direction with free sides, both by linear elasticity. Planes or directions that are alike in HSE06 are listed apart where another method tells them apart. They may be alike only by chance. Otherwise that method's state has less symmetry, or a slight distortion was averaged away in HSE06, and then which of them is singled out is arbitrary. Slopes are for the printed orientation under each equivalent plane or direction. The series takes at each sign the one that lowers the energy most, as if the defect could turn. Each charge is oriented and turned by itself, so the difference of two charges' printed slopes needn't be a level's.", "notes": ["At the charge +1: Another spin lay close in the search, so the spin is uncertain.", "By the search it can also take the charge +2, at which it wasn't strained.", "In r²SCAN the dipole of the charge 0 has other axes than in HSE06, so that state has turned or taken another distortion.", "At a biaxial strain of -1% in HSE06, the charge 0 may have changed its form, as its energy is 22 meV lower than the stresses account for.", "At a biaxial strain of +1% in HSE06, the charge 0 may have changed its form, as its energy is 31 meV lower than the stresses account for.", "At a uniaxial strain of -1% in HSE06, the charge 0 may have changed its form, as its energy is 18 meV lower than the stresses account for."], "host_crystal": {"space_group": "F-43m", "a_b_c_Å": {"HSE06": [4.349, 4.349, 4.349], "DD-r²SCAN": [4.344, 4.344, 4.344], "r²SCAN": [4.357, 4.357, 4.357]}, "volume_per_atom_Å3": {"HSE06": 10.28, "DD-r²SCAN": 10.25, "r²SCAN": 10.34}, "bulk_modulus_GPa": {"HSE06": 232, "DD-r²SCAN": 235, "r²SCAN": 226}, "elastic_constants_in_HSE06_GPa": {"C11": 416, "C12": 140, "C44": 259}, "band_gap_eV": {"HSE06": 2.22, "DD-r²SCAN": 2.6, "r²SCAN": 1.72}, "gap_under_pressure_meV_per_GPa": {"HSE06": -2.6, "DD-r²SCAN": -1.9, "r²SCAN": -2.8, "G₀W₀": -0.7}, "dipole_to_add_per_unit_charge_for_the_conduction_band_in_HSE06_eV": [-0.6, -0.6, -0.6, 0.0, 0.0, 0.0]}, "states": [{"charge": 1, "net_spin_μB": 1, "structure_in_HSE06": {"point_group_within_0.04_Å": "-42m", "in_words": "One Fe has 4 C at 1.89 Å, and lies on a site of Si, which in the perfect crystal has 4 neighbours at a mean 1.88 Å. The largest moments, in μB, are 1.56 on Fe, -0.10 on C, -0.10 on C and -0.10 on C.", "nearest_atoms_Å": ["Fe 0.00 0.00 0.00", "C 1.10 1.08 1.08", "C 1.10 -1.08 -1.08", "C -1.10 1.08 -1.08", "C -1.10 -1.08 1.08"]}, "Bader_charges_and_volumes_in_HSE06": "Fe +1.02 e and 9.3 Å³; the perfect host's C -2.86 e and 16.3 Å³; the perfect host's Si +2.86 e and 4.3 Å³", "elastic_dipole_eV": {"HSE06": [1.5, -0.2, -0.2, 0.0, 0.0, 0.0], "DD-r²SCAN": [1.8, -0.2, -0.2, 0.0, 0.0, 0.0], "r²SCAN": [1.2, -0.4, -0.4, 0.0, 0.0, 0.0]}, "relaxation_volume_Å3": {"HSE06": 0.2, "DD-r²SCAN": 0.3, "r²SCAN": 0.1}, "relaxation_volume_with_the_Fermi_level_at_the_conduction_band_Å3": {"HSE06": -0.2, "DD-r²SCAN": 0.0, "r²SCAN": -0.3}, "slopes_of_the_formation_energy": {"meV_per_%_of_biaxial_strain": {"(0 0 1), (0 1 0)": {"HSE06": -14, "DD-r²SCAN": -17, "r²SCAN": -11}, "(1 0 0)": {"HSE06": 15, "DD-r²SCAN": 15, "r²SCAN": 15}}, "meV_per_%_of_strain_under_uniaxial_stress": {"[1 1 0], [1 -1 0], [1 0 -1], [1 0 1]": {"HSE06": -8, "DD-r²SCAN": -9, "r²SCAN": -6}, "[0 1 1], [0 1 -1]": {"HSE06": 8, "DD-r²SCAN": 8, "r²SCAN": 8}}}}, {"charge": 0, "net_spin_μB": 4, "structure_in_HSE06": {"point_group_within_0.04_Å": "3m", "in_words": "One Fe has 4 C at 1.97 to 1.98 Å, and lies on a site of Si, which in the perfect crystal has 4 neighbours at a mean 1.88 Å. The largest moments, in μB, are 3.49 on Fe, -0.15 on C, 0.11 on C and 0.11 on C.", "nearest_atoms_Å": ["Fe 0.00 0.00 0.00", "C 1.12 1.17 1.12", "C 1.12 -1.12 -1.17", "C -1.17 -1.12 1.12", "C -1.15 1.15 -1.14"]}, "Bader_charges_and_volumes_in_HSE06": "Fe +1.23 e and 9.6 Å³", "elastic_dipole_eV": {"HSE06": [4.7, 4.7, 4.7, 2.5, -2.5, 2.5], "DD-r²SCAN": [4.9, 4.9, 4.9, 2.5, -2.5, 2.5], "r²SCAN": [6.2, 6.2, -1.1, 0.0, 0.0, 0.0]}, "relaxation_volume_Å3": {"HSE06": 3.3, "DD-r²SCAN": 3.3, "r²SCAN": 2.7}, "slopes_of_the_formation_energy": {"meV_per_%_of_biaxial_strain": {"(0 0 1)": {"HSE06": -63, "DD-r²SCAN": -66, "r²SCAN": -132}, "(0 1 0), (1 0 0)": {"HSE06": -63, "DD-r²SCAN": -66, "r²SCAN": -11}}, "meV_per_%_of_strain_under_uniaxial_stress": {"[1 1 0]": {"HSE06": -56, "DD-r²SCAN": -58, "r²SCAN": -70}, "[1 -1 0]": {"HSE06": -10, "DD-r²SCAN": -12, "r²SCAN": -70}, "[1 0 -1], [0 1 1]": {"HSE06": -56, "DD-r²SCAN": -58, "r²SCAN": -6}, "[0 1 -1], [1 0 1]": {"HSE06": -10, "DD-r²SCAN": -12, "r²SCAN": -6}}}}, {"charge": -1, "net_spin_μB": 5, "structure_in_HSE06": {"point_group_within_0.04_Å": "-43m", "in_words": "One Fe has 4 C at 2.00 Å, and lies on a site of Si, which in the perfect crystal has 4 neighbours at a mean 1.88 Å. The largest moments, in μB, are 3.84 on Fe, 0.13 on C, 0.13 on C and 0.13 on C.", "nearest_atoms_Å": ["Fe 0.00 0.00 0.00", "C -1.16 1.16 -1.16", "C -1.16 -1.16 1.16", "C 1.16 1.16 1.16", "C 1.16 -1.16 -1.16"]}, "Bader_charges_and_volumes_in_HSE06": "Fe +1.28 e and 9.7 Å³", "elastic_dipole_eV": {"HSE06": [6.8, 6.8, 6.8, 0.0, 0.0, 0.0], "DD-r²SCAN": [7.0, 7.0, 7.0, 0.0, 0.0, 0.0], "r²SCAN": [6.0, 6.0, 6.0, 0.0, 0.0, 0.0]}, "relaxation_volume_Å3": {"HSE06": 4.7, "DD-r²SCAN": 4.8, "r²SCAN": 4.2}, "relaxation_volume_with_the_Fermi_level_at_the_conduction_band_Å3": {"HSE06": 5.1, "DD-r²SCAN": 5.1, "r²SCAN": 4.7}, "slopes_of_the_formation_energy": {"meV_per_%_of_biaxial_strain": {"(0 0 1), (0 1 0), (1 0 0)": {"HSE06": -90, "DD-r²SCAN": -94, "r²SCAN": -81}}, "meV_per_%_of_strain_under_uniaxial_stress": {"[1 1 0], [1 -1 0], [1 0 -1], [0 1 1], [0 1 -1], [1 0 1]": {"HSE06": -48, "DD-r²SCAN": -50, "r²SCAN": -43}}}}], "levels": [{"transition": "(+1/0)", "above_the_valence_band_eV": {"HSE06": 0.59, "DD-r²SCAN": 0.64, "r²SCAN": 0.66}, "growth_of_its_distance_from_the_valence_band_meV_per_GPa": {"HSE06": 19, "DD-r²SCAN": 19, "r²SCAN": 16}, "growth_of_its_distance_from_the_conduction_band_meV_per_GPa": {"HSE06": -21, "DD-r²SCAN": -21, "r²SCAN": -19}}, {"transition": "(0/-1)", "above_the_valence_band_eV": {"HSE06": 0.99, "DD-r²SCAN": 1.14, "r²SCAN": 0.93}, "growth_of_its_distance_from_the_valence_band_meV_per_GPa": {"HSE06": 9, "DD-r²SCAN": 9, "r²SCAN": 10}, "growth_of_its_distance_from_the_conduction_band_meV_per_GPa": {"HSE06": -11, "DD-r²SCAN": -11, "r²SCAN": -13}}], "agreement_of_the_methods": "Each of the defect's volumes and slopes has 3 methods. Of the 19 that aren't close to zero, they agree on every sign, and their range is a median 16% of the largest size. They agree on the order of the charges' volumes.", "series_in_HSE06": {"hydrostatic_pressure": {"volume_change_%": [-1.5, 0.0, 1.5], "pressure_GPa": [3.59, 0.0, -3.38], "band_gap_eV": [2.214, 2.224, 2.232], "charge_+1": {"change_in_formation_energy_meV": [5, 0, -7], "the_same_at_the_conduction_band_meV": [-5, 0, 1], "mean_distance_from_Fe_to_its_4_nearest_C_Å": [1.874, 1.887, 1.901]}, "charge_0": {"change_in_formation_energy_meV": [71, 0, -71], "mean_distance_from_Fe_to_its_4_nearest_C_Å": [1.962, 1.975, 1.987]}, "charge_-1": {"change_in_formation_energy_meV": [102, 0, -102], "mean_distance_from_Fe_to_its_4_nearest_C_Å": [1.991, 2.002, 2.013]}, "(+1/0)_above_the_valence_band_eV": [0.658, 0.592, 0.528], "(0/-1)_above_the_valence_band_eV": [1.019, 0.988, 0.958]}, "biaxial_strain_on_(0 0 1)_unless_another_is_named": {"strain_%": [-2.0, -1.0, 0.0, 1.0, 2.0], "stress_GPa": [-9.89, -4.78, 0.0, 4.47, 8.65], "volume_change_per_unit_strain": 1.33, "band_gap_eV": [2.02, 2.123, 2.224, 2.052, 1.89], "rise_of_the_valence_top_beyond_its_mean_slope_meV": [89, 42, 0, 77, 153], "what_spin–orbit_coupling_would_add_to_that_rise_meV": [-1, -1, 0, -5, -6], "charge_+1": {"plane": ["(1 0 0)", "(1 0 0)", null, "(0 0 1)", "(0 0 1)"], "change_in_formation_energy_meV": [36, 22, 0, 56, 98], "the_same_at_the_conduction_band_meV": [-168, -79, 0, -116, -235], "mean_distance_from_Fe_to_its_4_nearest_C_Å": [1.866, 1.876, 1.887, 1.9, 1.914]}, "charge_0": {"change_in_formation_energy_meV": [10, 13, 0, -137, -285], "mean_distance_from_Fe_to_its_4_nearest_C_Å": [1.95, 1.961, 1.975, 1.977, 1.987]}, "charge_-1": {"change_in_formation_energy_meV": [77, 45, 0, -171, -346], "mean_distance_from_Fe_to_its_4_nearest_C_Å": [1.982, 1.992, 2.002, 2.012, 2.022]}, "(+1/0)_above_the_valence_band_eV": [0.567, 0.584, 0.592, 0.399, 0.209], "(0/-1)_above_the_valence_band_eV": [1.055, 1.02, 0.988, 0.954, 0.927]}, "uniaxial_stress_along_[1 1 0]_unless_another_is_named": {"strain_%": [-1.0, 0.0, 1.0], "stress_GPa": [-5.02, 0.0, 4.76], "volume_change_per_unit_strain": 0.7, "band_gap_eV": [2.122, 2.224, 2.128], "rise_of_the_valence_top_beyond_its_mean_slope_meV": [70, 0, 40], "what_spin–orbit_coupling_would_add_to_that_rise_meV": [-6, 0, -4], "charge_+1": {"direction": ["[0 1 1]", null, "[1 1 0]"], "change_in_formation_energy_meV": [58, 0, 29], "the_same_at_the_conduction_band_meV": [-43, 0, -67], "mean_distance_from_Fe_to_its_4_nearest_C_Å": [1.881, 1.887, 1.894]}, "charge_0": {"direction": ["[1 -1 0]", null, "[1 1 0]"], "change_in_formation_energy_meV": [-31, 0, -69], "mean_distance_from_Fe_to_its_4_nearest_C_Å": [1.965, 1.975, 1.973]}, "charge_-1": {"change_in_formation_energy_meV": [-25, 0, -91], "mean_distance_from_Fe_to_its_4_nearest_C_Å": [1.996, 2.002, 2.007]}, "(+1/0)_above_the_valence_band_eV": [0.503, 0.592, 0.494], "(0/-1)_above_the_valence_band_eV": [0.994, 0.988, 0.966]}}, "run_times": ["r²SCAN relaxation and search for lower states of the perfect supercell, in the DFT code (256 atoms): 160 s on 8 vCPUs (AMD EPYC).", "r²SCAN relaxation, in the DFT code, 2 runs (256 atoms): 416 to 468 s each on 8 vCPUs (Intel Xeon).", "HSE06 relaxation and search for lower states of the perfect supercell, in the DFT code (256 atoms): 32 s on one H200.", "HSE06 relaxation, in the DFT code, 2 runs (256 atoms): 15 to 22 s each on one H100.", "HSE06 relaxation and search for lower states, in the DFT code, 4 runs (256 atoms): 29 to 80 s each on one H100.", "HSE06 relaxations and searches for lower states under strain of the perfect supercell, in the DFT code, 5 runs (256 atoms): 43 to 83 s each on one H200.", "HSE06 relaxations and searches for lower states under strain of the perfect supercell, in the DFT code (256 atoms): 48 s on one H100.", "HSE06 relaxations and searches for lower states under strain, in the DFT code, 3 runs (256 atoms): 237 to 521 s each on one H100.", "DD-r²SCAN relaxation and search for lower states of the perfect supercell, in the DFT code (256 atoms): 44 s on one H200.", "DD-r²SCAN relaxation and search for lower states, in the DFT code, 3 runs (256 atoms): 48 to 92 s each on one H100.", "r²SCAN relaxation and search for lower states, in the DFT code, 3 runs (256 atoms): 715 to 1,819 s each on 8 vCPUs (Intel Xeon)."]}